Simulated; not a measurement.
{"reaction": "ScBr3 + CH3CH(CH3)OH → Sc(CH3CH(CH3)O)Br2 + HBr", "what": "Protolysis in the gas: the CH3CH(CH3)O of CH3CH(CH3)OH takes the place of Br on Sc, and that leaves with its H.", "abbreviations": {"CH3CH(CH3)O": "isopropoxide"}, "about": "One reaction of two uncharged molecules in the gas. The first is a precursor for atomic layer or chemical vapour deposition, a fragment of one or the product of its earlier exchanges, and the other a co-reactant, etchant, by-product or radical that it may meet. Such reactions run where doses overlap, and are only analogues of those on a surface. The reaction was listed by rule, so the same pair may react faster in another way, and its molecules may never have been made. Each is taken as a monomer, though some, such as BH3 and many of Al's, dimerise. Formulas show which atoms are joined, and no multiple bonds.", "method": {"program": "PySCF 2.15.1, in Gaussian basis sets with density fitting. Elements beyond Kr have scalar-relativistic core potentials, and lighter ones no relativity.", "search": "The learned potential OrbMol-v2 searched each molecule's shapes, conformers and spins. It sought the path from random guesses with the bonds half made, and by drawing the free molecules together, and followed each saddle down on both sides. Isomers of one complex are taken to interconvert freely.", "structures": "The lowest few forms of each molecule and the lowest path's saddles were relaxed in ωB97X-D3(BJ), in def2-TZVP with def2-SVP on C and H. So were that path's intermediates, and the reactants' complex and the deepest one where the potential binds them by over 34 kJ/mol, in one whole spin. That functional also gave the harmonic vibrations (by finite differences), the dipoles, the Mayer bond orders and the Hirshfeld charges, whose free atoms are spherical, spin-restricted Hartree–Fock ones.", "energies": "Single points on those structures in def2-TZVPD, with no counterpoise correction. ωB97M-V is the main method, and each molecule has the spin that is lowest in it. Open shells are unrestricted, and so is a singlet saddle, pair's complex or molecule with a partly filled d shell, where ωB97X-D3(BJ) finds that lower. Those states were tested for stability only in that functional, from which the others start. The d⁰ molecules of Cr, Ru and Os were tested too, unless a doubt says otherwise, but are taken as open shells only where all four functionals prefer that by 8 kJ/mol or more, since exact exchange favours it. Other singlet molecules are restricted and untested. r²SCAN has no exact exchange, and usually puts barriers too low. Spin–orbit coupling is left out, but for the levels of free O, OH and halogen atoms, which are from separate first-order PBE0 runs in our DFT code.", "CCSD(T)": "On restricted Hartree–Fock orbitals with a frozen core, in def2-TZVPP, plus MP2's change on going to def2-QZVPP. It isn't extrapolated to a complete basis. Transition metals' outer s and p shells, and the d shells of Ga to Br and In to I, are correlated in these valence bases with no counterpoise correction, which overbinds their saddles and complexes (by up to 26 kJ/mol, or 39%, in a few tests in MP2).", "thermal_terms": "Ideal gases at 1 bar, of rigid rotors with unscaled harmonic vibrations, each in one conformer. The entropy of modes under about 100 cm⁻¹ is damped by Grimme's formula. All the methods share these terms.", "rates": "Transition-state theory from the free reactants over each saddle, with Eckart's tunnelling. That is in series with their meeting, as hard spheres 5 Å across, and with the products' parting, by detailed balance with such a meeting (or for a single product, with its falling apart at kT/h). They're forward rates, in the limit of high pressure, with any complex in a steady state. An error of 10 kJ/mol changes one eightfold at 300 °C. The shared entropies' error can be tenfold too, and isn't in the spread."}, "known_errors": ["Against measurements on small molecules, ωB97M-V missed three of our five marks. Its reaction enthalpies are off by 7 kJ/mol on average (8%) in 27 cases with no transition metal, which passed, and by 20 (24%) in 14 with one, which missed. Its 16 rates of abstraction are off threefold on average, which passed. Its 12 other rates are off twentyfold, and their changes between like cases by 106%, which missed. The worst are its only two of transition metals: Ti(NMe2)4 with NH3 is ten million times too slow, for no known reason, and Fe(CO)4 with H2, which changes spin, 20,000 times too fast. Its 20 activation energies are off by 7 kJ/mol (42%), which missed. In that order CCSD(T), which lacks that Ti case, is off by 6%, 16%, elevenfold, eightfold and 21%. Four more cases have no calculated rate. Nearly all the rates are of silanes and germanes, and none is of Mo, W, Ru, Rh or Ir, nor of an exchange between centres, a silylation, an addition to an oxo or a transfer of O.", "In 47 random cases with a rate, most of them small, a separate search from other random starts gave one over ten times higher in 1 (2%), by 300,000 times, and over ten times lower in 2.", "DFT refines only the potential's lowest saddle for a stage, unless that fails. "], "molecules": {"ScBr3": {"spin": "singlet", "reacting_bonds": ["Sc–Br 2.41 Å, order 1.12"], "charges_e": ["Sc +0.59"], "dipole_D": 0.01, "symmetry_number": 6}, "CH3CH(CH3)OH": {"spin": "singlet", "reacting_bonds": ["H–O 0.96 Å, order 0.98"], "dipole_D": 1.7, "symmetry_number": 1}, "Sc(CH3CH(CH3)O)Br2": {"spin": "singlet", "reacting_bonds": ["Sc–O 1.81 Å, order 1.08"], "charges_e": ["Sc +0.66"], "dipole_D": 4.01, "symmetry_number": 1}, "HBr": {"spin": "singlet", "reacting_bonds": ["H–Br 1.42 Å, order 0.99"], "dipole_D": 0.95, "symmetry_number": 1}}, "reaction_enthalpy_at_298_K_kJ_mol": {"ωB97M-V": 2.5, "PW6B95-D3(BJ)": 6.7, "PBE0-D3(BJ)": 8.5, "r²SCAN-D4": 6.1, "CCSD(T)": 2.6, "range": "6.0 kJ/mol, of values near zero", "signs": "agree"}, "of_which_zero_point_kJ_mol": -12.1, "reaction_entropy_at_298_K_J_mol_K": -9.2, "ωB97M-V_reaction_free_energy_at_1_bar_kJ_mol": {"100 °C": 6.4, "200 °C": 7.9, "300 °C": 9.4, "400 °C": 10.9}, "paths": [{"whole_spin": "singlet", "tries": 80, "path": "The lowest found. A lower one may exist.", "stages": [{"no_barrier": "On the potential the free products can fall together into the reactants' complex with no barrier. ωB97X-D3(BJ) single points at 21 places on that approach, from +2 to -193 kJ/mol over those molecules in their lowest spins, show none over 4 kJ/mol, though one between two of them wouldn't show, and that functional and basis tend to bind more than ωB97M-V does."}], "lowest_complexes_found": [{"what": "the reactants' complex", "enthalpy_over_the_free_reactants_at_298_K_kJ_mol": {"ωB97M-V": -155.2, "PW6B95-D3(BJ)": -150.5, "PBE0-D3(BJ)": -151.7, "r²SCAN-D4": -150.6, "range": "4.7 kJ/mol, 3% of their mean size", "signs": "agree"}, "entropy_at_298_K_J_mol_K": -166.7, "parting": ["Sc–Br 2.45 Å, order 1.02", "H–O 0.97 Å, order 0.93"], "forming": ["Sc–O 2.12 Å, order 0.37", "H–Br 3.03 Å, order 0.00"], "charge_on_the_first_reactants_atoms_e": -0.32}]}], "rates": {"no_saddle": "The methods enter only by the reaction's free energy, so their agreement says nothing of the rate's error.", "°C": [100, 200, 300, 400], "log10_rate_constant_cm3_per_molecule_and_s": {"ωB97M-V": [-10.5, -10.4, -10.4, -10.3], "PW6B95-D3(BJ)": [-11.1, -10.9, -10.7, -10.6], "PBE0-D3(BJ)": [-11.3, -11.1, -10.9, -10.8], "r²SCAN-D4": [-11.0, -10.8, -10.7, -10.6], "CCSD(T)": [-10.5, -10.4, -10.4, -10.3], "range": [0.8, 0.7, 0.5, 0.5]}, "ωB97M-V_log10_chance_per_collision": [-1.0, -1.0, -1.0, -0.9], "ωB97M-V_limited_at_300_°C_by": "the products' parting, so this is only a ceiling, and the need to line up can make the real rate far lower"}, "doubts": ["Some of these results are doubtful; see the notes after them."], "notes_on_the_results": {"doubts": ["At 100 °C and 1 bar a complex's free energy in ωB97M-V is 92 kJ/mol under both the free reactants' and the products'. So once collisions have cooled it the pair can be held there, and the products may come far more slowly than this rate, which counts only free reactants."]}, "run_times": ["search over shapes, conformers and spins, with the learned potential OrbMol-v2, 4 runs (2 to 14 atoms): 14 to 39 s each on 4 vCPUs (AMD EPYC, Intel Xeon).", "ωB97X-D3(BJ) relaxations and vibrations, and single points in four functionals, in PySCF, 2 runs (4 to 14 atoms): 132 to 1,108 s each on 8 vCPUs (AMD EPYC).", "ωB97X-D3(BJ) relaxations and vibrations, and single points in four functionals, in PySCF, 2 runs (2 to 12 atoms): 10 to 201 s each on 4 vCPUs (AMD EPYC).", "search for a reaction's path, with the learned potential OrbMol-v2 (16 atoms): 254 s on 16 vCPUs (Intel Xeon).", "ωB97X-D3(BJ) single points along a path, in PySCF (16 atoms): 371 s on 16 vCPUs (AMD EPYC).", "ωB97X-D3(BJ) relaxation of a complex, its vibrations, and single points in four functionals, in PySCF (16 atoms): 1,397 s on 16 vCPUs (AMD EPYC).", "CCSD(T) in a triple-zeta basis, and MP2 in that and a quadruple-zeta one, in PySCF, 2 runs (4 to 12 atoms): 253 to 346 s each on 8 vCPUs (AMD EPYC, Intel Xeon).", "CCSD(T) in a triple-zeta basis, and MP2 in that and a quadruple-zeta one, in PySCF (14 atoms): 4,144 s on 32 vCPUs (AMD EPYC).", "CCSD(T) in a triple-zeta basis, and MP2 in that and a quadruple-zeta one, in PySCF (2 atoms): 6 s on 4 vCPUs (AMD EPYC)."]}